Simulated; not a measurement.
{"series": "Adsorption of SiCl4 on the hydroxylated (100) faces of Si and Ge, beyond DFT", "what_changes": "the share of Ge", "about": "These values are gathered from the members' own records, and the series may have further members that aren't given here. A pair of members is compared in the methods that have both. The methods disagree on it if two put it in opposite orders, each by more than any stated margin, and it's otherwise too close to tell if one is within that margin. Signs are counted likewise. A percentage is null where the mean size is within the margin. Agreement between methods doesn't show that they're right.", "quantities": [{"quantity": "adsorption energy, in eV", "methods_and_checks": ["Plane-wave PAW DFT, with one adsorbate in a periodic slab's cell. A learned potential proposed the poses, r²SCAN+rVV10 relaxed the best, and the other functionals took its lowest structure, which they relaxed again on metals and left as it was elsewhere, so another form may be lower in them. Each value is for the lowest structure found in which the adsorbate stays whole, counted from the clean slab and the free adsorbate, and is negative for binding. A member that reacted in every start, or in effect in its lowest structure, is missing. Reactions weren't searched for and no barrier was calculated, so a member with no remark on a lower product may be only metastable too. Members can also differ in their cell, as each one's coverage shows, and unlike surfaces in their slab's thickness and in how fully they're ended. The methods beyond DFT are single points on r²SCAN+rVV10's structures. The RPA takes the whole slab and PBEsol's orbitals, and rSE adds renormalised single excitations. A CCSD(T)-corrected value is RPA+rSE's on the slab, or failing that r²SCAN+rVV10's, plus CCSD(T)'s difference from it on a capped cluster."], "members": [{"member": "Si(100)-(2×1), with one OH and one H on each dimer, and every OH on the same side of the row", "note": "0.8 per nm²; no bond to the surface; counted from a metastable form of the clean slab; in r²SCAN+rVV10 its class is unchecked against measurements; in CCSD(T) its class is unchecked against measurements", "CCSD(T)-corrected": -0.35, "RPA+rSE": -0.37, "RPA": -0.28, "r²SCAN+rVV10": -0.36, "rev-vdW-DF2": -0.34, "RPBE-D3": -0.35, "HSE06-D3": -0.46, "ωB97M-V": -0.42}, {"member": "Si₀.₅Ge₀.₅(100), with OH on each dimer's Si and H on its Ge, on alternate sides of the row", "note": "0.8 per nm²; hydrogen-bonded; in r²SCAN+rVV10 its class is unchecked against measurements; in RPA+rSE its class is unchecked against measurements", "RPA+rSE": -0.36, "RPA": -0.28, "r²SCAN+rVV10": -0.36, "rev-vdW-DF2": -0.33, "RPBE-D3": -0.37, "HSE06-D3": -0.46, "ωB97M-V": -0.4}, {"member": "Ge(100)-(2×1), with one OH and one H on each dimer, and every OH on the same side of the row", "note": "0.8 per nm²; Si bonded to the surface's O at 1.72 Å, hydrogen-bonded; the search also met a lower product of a reaction, at -1.51 eV in r²SCAN+rVV10; in r²SCAN+rVV10 its class is unchecked against measurements; in RPA+rSE its class is unchecked against measurements; a value beyond DFT has a doubt", "RPA+rSE": -0.56, "RPA": -0.29, "r²SCAN+rVV10": -0.51, "rev-vdW-DF2": -0.49, "RPBE-D3": -0.21, "HSE06-D3": -0.6, "ωB97M-V": -0.59}], "agreement": {"margin": 0.05, "all methods": {"on_each_member's_sign": {"agree": 3, "disagree": 0}, "on_each_pair's_order": {"agree": 0, "disagree": 2, "too_close_to_tell": 1}}, "RPA against RPA+rSE": {"on_each_member's_sign": {"agree": 3, "disagree": 0}, "on_each_pair's_order": {"agree": 0, "disagree": 0, "too_close_to_tell": 3}, "mean_difference": 0.147, "mean_absolute_difference_as_percent_of_the_mean_size": 34.1, "mean_absolute_difference_in_changes_between_members_as_percent_of_their_mean_size": 95.0}, "r²SCAN+rVV10 against RPA+rSE": {"on_each_member's_sign": {"agree": 3, "disagree": 0}, "on_each_pair's_order": {"agree": 2, "disagree": 0, "too_close_to_tell": 1}, "mean_difference": 0.02, "mean_absolute_difference_as_percent_of_the_mean_size": 4.7, "mean_absolute_difference_in_changes_between_members_as_percent_of_their_mean_size": 25.0}, "rev-vdW-DF2 against RPA+rSE": {"on_each_member's_sign": {"agree": 3, "disagree": 0}, "on_each_pair's_order": {"agree": 2, "disagree": 0, "too_close_to_tell": 1}, "mean_difference": 0.0433, "mean_absolute_difference_as_percent_of_the_mean_size": 10.1, "mean_absolute_difference_in_changes_between_members_as_percent_of_their_mean_size": 20.0}, "RPBE-D3 against RPA+rSE": {"on_each_member's_sign": {"agree": 3, "disagree": 0}, "on_each_pair's_order": {"agree": 0, "disagree": 2, "too_close_to_tell": 1}, "mean_difference": 0.12, "mean_absolute_difference_as_percent_of_the_mean_size": 29.5, "mean_absolute_difference_in_changes_between_members_as_percent_of_their_mean_size": 180.0}, "HSE06-D3 against RPA+rSE": {"on_each_member's_sign": {"agree": 3, "disagree": 0}, "on_each_pair's_order": {"agree": 2, "disagree": 0, "too_close_to_tell": 1}, "mean_difference": -0.0767, "mean_absolute_difference_as_percent_of_the_mean_size": 17.8, "mean_absolute_difference_in_changes_between_members_as_percent_of_their_mean_size": 30.0}, "ωB97M-V against RPA+rSE": {"on_each_member's_sign": {"agree": 3, "disagree": 0}, "on_each_pair's_order": {"agree": 2, "disagree": 0, "too_close_to_tell": 1}, "mean_difference": -0.04, "mean_absolute_difference_as_percent_of_the_mean_size": 9.3, "mean_absolute_difference_in_changes_between_members_as_percent_of_their_mean_size": 10.0}}}]}